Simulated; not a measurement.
{"series": "Adsorption of MoO2Cl2 on hexagonal La₂O₃(0001)", "what_changes": "how the surface is ended", "about": "These values are gathered from the members' own records, and the series may have further members that aren't given here. A pair of members is compared in the methods that have both. The methods disagree on it if two put it in opposite orders, each by more than any stated margin, and it's otherwise too close to tell if one is within that margin. Signs are counted likewise. A percentage is null where the mean size is within the margin. Agreement between methods doesn't show that they're right.", "quantities": [{"quantity": "adsorption energy, in eV", "methods_and_checks": ["Plane-wave PAW DFT, with one adsorbate in a periodic slab's cell. A learned potential proposed the poses, r²SCAN+rVV10 relaxed the best, and the other functionals took its lowest structure, which they relaxed again on metals and left as it was elsewhere, so another form may be lower in them. Each value is for the lowest structure found in which the adsorbate stays whole, counted from the clean slab and the free adsorbate, and is negative for binding. A member that reacted in every start, or in effect in its lowest structure, is missing. Reactions weren't searched for and no barrier was calculated, so a member with no remark on a lower product may be only metastable too. Members can also differ in their cell, as each one's coverage shows, and unlike surfaces in their slab's thickness and in how fully they're ended."], "members": [{"member": "bare hexagonal La₂O₃(0001)", "note": "0.8 per nm²; Mo bonded to the surface's O at 1.90 Å; its class is unchecked against measurements", "r²SCAN+rVV10": -2.61, "rev-vdW-DF2": -2.22, "RPBE-D3": -1.9, "HSE06-D3": -2.84, "ωB97M-V": -2.52}, {"member": "fluorinated hexagonal La₂O₃(0001), with 15.0 F per nm²", "note": "0.8 per nm²; O bonded to the surface's La at 2.62 Å; counted from a metastable form of the clean slab; its class is unchecked against measurements", "r²SCAN+rVV10": -1.1, "rev-vdW-DF2": -0.81, "RPBE-D3": -0.69, "HSE06-D3": -1.2, "ωB97M-V": -1.11}, {"member": "hydroxylated hexagonal La₂O₃(0001), with 10.0 OH per nm²", "note": "0.8 per nm²; Mo bonded to the surface's O at 1.86 Å, hydrogen-bonded, with 1 Mo–Cl bond much stretched, with 1 O–H bond of the slab opened; counted from a metastable form of the clean slab; its class is unchecked against measurements; its own record has a doubt", "r²SCAN+rVV10": -3.17, "rev-vdW-DF2": -2.77, "RPBE-D3": -2.54, "HSE06-D3": -3.3, "ωB97M-V": -3.07}], "agreement": {"margin": 0.05, "all methods": {"on_each_member's_sign": {"agree": 3, "disagree": 0}, "on_each_pair's_order": {"agree": 3, "disagree": 0}}, "rev-vdW-DF2 against r²SCAN+rVV10": {"on_each_member's_sign": {"agree": 3, "disagree": 0}, "on_each_pair's_order": {"agree": 3, "disagree": 0}, "mean_difference": 0.36, "mean_absolute_difference_as_percent_of_the_mean_size": 15.7, "mean_absolute_difference_in_changes_between_members_as_percent_of_their_mean_size": 5.3}, "RPBE-D3 against r²SCAN+rVV10": {"on_each_member's_sign": {"agree": 3, "disagree": 0}, "on_each_pair's_order": {"agree": 3, "disagree": 0}, "mean_difference": 0.583, "mean_absolute_difference_as_percent_of_the_mean_size": 25.4, "mean_absolute_difference_in_changes_between_members_as_percent_of_their_mean_size": 14.5}, "HSE06-D3 against r²SCAN+rVV10": {"on_each_member's_sign": {"agree": 3, "disagree": 0}, "on_each_pair's_order": {"agree": 3, "disagree": 0}, "mean_difference": -0.153, "mean_absolute_difference_as_percent_of_the_mean_size": 6.7, "mean_absolute_difference_in_changes_between_members_as_percent_of_their_mean_size": 6.3}, "ωB97M-V against r²SCAN+rVV10": {"on_each_member's_sign": {"agree": 3, "disagree": 0}, "on_each_pair's_order": {"agree": 3, "disagree": 0}, "mean_difference": 0.06, "mean_absolute_difference_as_percent_of_the_mean_size": 2.9, "mean_absolute_difference_in_changes_between_members_as_percent_of_their_mean_size": 5.3}}}]}